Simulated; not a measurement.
{"model": "It's a periodic stack at 0 K, which starts as one domain with abrupt, coherent interfaces, though the search may move their outermost anions. One slab of the electrode joins the film's top to the next image's bottom, which shorts the capacitor. The cell's area is 79.2 Å², each plane has 6 of the film's cations, and the electrodes are strained onto it. The alloy is one ordered arrangement, with the same composition in every layer, so its gap can differ from a random alloy's. Unless a change is named, the film starts stoichiometric, with each face ending in half of a plane of O, one for each outermost cation. Polarisation is counted from the cubic fluorite's, with every O kept between its two planes of cations.", "method": "Plane-wave PAW DFT in VASP 6.6.1 at 520 eV, with 2 irreducible k-points, Gaussian smearing of 0.15 eV and no spin. For each face the learned potential PET-MAD proposed structures, from a basin-hopping search of the registry and the outermost atoms' places, at one orientation of the electrode. Where it found several low ones, they were ranked by three DFT steps each, in a film of 6 cation planes whose middle was held as in the bulk. The whole stack's atoms and its third cell vector were then relaxed in r²SCAN+rVV10, with PET-MAD proposing the steps. Every other method is a single point on that structure. In that relaxed stack PET-MAD tried 24 places for the atom. After three DFT steps its best starts had 0.00 eV and 0.26 eV over the one that was relaxed in r²SCAN+rVV10, as a neutral cell. The defect repeats every 79 Å² (1.3×10¹⁴ cm⁻²), with its nearest image 5.2 Å away. A defect can trade electrons with the electrodes, and a charged one is then a sheet of charge, which can cost more than a dilute one would. The O comes from O₂ at 0 K, with no zero-point energy or correction of the molecule's binding. Where atoms took each other's sites, the defect is given where it ended. The bands' shifts are those of the electrostatic potential at the cations. A barrier is the distance from the Fermi level to the film's band edge, extrapolated to its outermost cations along the straight line of the electrostatic potential at its middle's atoms, whose slope is the field. In a polar (001) fluorite that line is fitted with a tail from each face, which falls to 31% a plane, so its field is the one that the middle would have without the faces' distortions. r²SCAN+rVV10's edges are those of a crystal that repeats the film's middle, on a Γ-centred mesh and without spin–orbit coupling. A layer's offset is null where it lacks a fifth or more of the bulk's anions.", "known_errors": "These energies have no measured values to be checked against. Faces of nearly the same energy can have very different barriers, and the search can miss a lower one. Between HfO₂, Hf₀.₅Zr₀.₅O₂ and ZrO₂ on one electrode, beyond the usual shift between those films, 30% of the barriers differed by over 0.25 eV (14% of their mean), and the worst by 2.5 eV, which can reverse the change on switching. So such a difference may come from the face that was found, and not from the film or electrode.", "numerical_checks": "The relaxation took 15 DFT points, and left a largest force of 0.026 eV/Å. A single point with spin ended with moments of up to 0.31 µB, on Ti, and an energy 0.094 eV a cell lower.", "the_film's_bulk": {"lattice": "stress-free", "atoms_in_its_cell": 12, "that_cell's_r²SCAN+rVV10_edges_A": [5.245, 5.035, 5.057], "angles_deg": [90.0, 90.0, 90.0], "gaps_eV": {"r²SCAN+rVV10": 4.59, "PBEsol": 4.03, "LDA": 3.97, "RPBE": 4.14, "TASK": 5.33, "HSE06": 5.75}, "the_polar_phase's_r²SCAN+rVV10_polarisation_across_the_film_uC_per_cm2": 54.7, "its_PBEsol_optical_permittivity": 5.22}, "the_electrodes": {"crystal": "rock-salt TiN", "face": "Ti-ended TiN(111)", "r²SCAN+rVV10_bulk_a_b_c_A": [4.222, 4.222, 4.222], "principal_strains_to_fit_the_film_percent": [1.4, 1.2], "atomic_planes": 7, "atoms_in_its_first_plane": {"Ti": 10}}, "without_the_defect": {"outcome": "It stays polar, with 90% of the bulk's polarisation across its middle, though at a face it became distorted.", "r²SCAN+rVV10_barriers_at_the_bottom_and_top_eV": {"for_electrons": [0.93, 0.39], "for_holes": [3.65, 4.19]}, "r²SCAN+rVV10_upward_field_MV_per_cm": -3.1}, "r²SCAN+rVV10_surroundings": {"the_moved_or_added_atom": {"height_above_the_bottom_cation_plane_A": 2.21, "its_nearest_atoms_A": "Zr 2.06; Hf 2.11; O 2.26; Zr 2.26; O 2.38; O 2.42; O 2.45; Zr 2.46", "Bader_charge_e": -1.26}, "electrons_that_the_electrode's_own_atoms_gain_at_the_bottom_and_top_by_Bader": [-0.12, -0.04], "cation_planes_from_the_bottom": {"height_A": [0.0, 2.46, 4.99, 7.54, 10.08, 12.62, 15.14, 17.45], "cations'_offset_above_their_layer's_anions_A": [null, 0.25, 0.2, 0.21, 0.21, 0.22, 0.14, null], "that_offset_in_the_bulk_A": [0.29, 0.29, 0.29, 0.29, 0.29, 0.29, 0.29, 0.29], "states_at_the_Fermi_level_per_eV_and_cation": [0.16, 0.0071, 0.00071, 8.4e-05, 0.00034, 0.0063, 0.035, 0.28], "cations'_mean_Bader_charge_e": [2.28, 2.66, 2.68, 2.67, 2.67, 2.64, 2.55, 1.99], "that_offset_without_the_defect_A": [null, 0.25, 0.26, 0.26, 0.26, 0.26, 0.18, null], "the_defect's_shift_of_the_bands_against_the_Fermi_level_eV": [0.31, 0.49, 0.52, 0.53, 0.41, 0.25, 0.11, 0.02]}}, "r²SCAN+rVV10_structure": {"formula": "O97Hf24Zr24Ti40N30", "cell_A": [[5.245, 0.0, 0.0], [0.005, 15.105, 0.0], [0.877, -7.713, 30.012]], "only_these_atoms_are_printed": "those within 4.5 Å of the defect", "atoms_x_y_z_A": "O 1.69 12.11 -1.70; O 4.16 13.62 -1.54; Hf 5.12 14.96 -0.09; Hf 5.15 9.75 -0.03; Zr 2.61 12.45 0.16; O 3.38 10.66 0.60; O 0.71 11.41 0.71; O 3.50 0.75 0.86; O 1.43 14.04 0.95; O 4.10 8.36 1.06; O 4.24 13.52 1.16; O 1.41 8.85 1.23; O 2.41 12.27 2.21; Hf 0.33 12.47 2.46; Zr 2.86 14.67 2.50; Zr 2.70 10.04 2.50; O 1.92 1.34 3.17; O 4.47 10.90 3.20; O 4.55 0.75 3.30; O 3.80 8.54 3.65; O 1.14 8.66 3.77; O 1.27 13.84 3.79; O 3.95 13.48 3.87; O 1.53 11.05 3.90; Hf 5.24 9.95 4.94; Zr 2.49 12.49 5.10; O 3.51 10.90 5.82; O 0.84 11.41 6.13"}, "run_times": ["r²SCAN+rVV10 relaxation of the film's bulk crystal in VASP (12 atoms): 974 s on 32 vCPUs (AMD EPYC).", "r²SCAN+rVV10, PBEsol, LDA, RPBE, TASK band edges of the film's bulk crystal in VASP (12 atoms): 110 s on 32 vCPUs (AMD EPYC).", "HSE06 band edges of the film's bulk crystal in VASP (12 atoms): 2,856 s on 32 vCPUs (AMD EPYC).", "r²SCAN+rVV10 Berry phases and PBEsol optical permittivity of the film's bulk crystal in VASP (12 atoms): 1,084 s on 32 vCPUs (AMD EPYC).", "r²SCAN+rVV10 relaxation of an electrode's bulk crystal in VASP (8 atoms): 752 s on 16 vCPUs (AMD EPYC).", "r²SCAN+rVV10 relaxation and single points of a molecule in VASP (2 atoms): 313 s on 16 vCPUs (AMD EPYC).", "search for an interface's structure with the learned potential PET-MAD, 2 runs (142 atoms): 795 to 835 s each on 32 vCPUs (AMD EPYC).", "first relaxation of a capacitor with the learned potential PET-MAD, 8 runs (178 to 214 atoms): 18 to 47 s each on 8 vCPUs (AMD EPYC, Intel Xeon).", "r²SCAN+rVV10 relaxation of a capacitor in VASP, with steps from PET-MAD, 12 runs (178 to 215 atoms): 3,230 to 10,661 s each on 32 vCPUs (AMD EPYC, Intel Xeon).", "search for a defect's site with the learned potential PET-MAD (214 atoms): 158 s on 32 vCPUs (AMD EPYC).", "r²SCAN+rVV10 single point of a capacitor in VASP, with Bader charges by critic2, 2 runs (214 to 215 atoms): 1,712 to 2,504 s each on 32 vCPUs (AMD EPYC, Intel Xeon).", "PBEsol, LDA, RPBE single points of a capacitor in VASP, 2 runs (214 to 215 atoms): 2,857 to 3,823 s each on 32 vCPUs (AMD EPYC, Intel Xeon).", "PBEsol single point of a capacitor in VASP, 2 runs (214 to 215 atoms): 2,981 to 3,536 s each on 32 vCPUs (AMD EPYC, Intel Xeon).", "r²SCAN+rVV10 single point of a capacitor with spin in VASP, 2 runs (214 to 215 atoms): 5,934 to 6,974 s each on 32 vCPUs (AMD EPYC).", "TASK single point of a capacitor in VASP (214 atoms): 1,863 s on 32 vCPUs (AMD EPYC).", "r²SCAN+rVV10 band edges and Berry phase of a crystal that repeats the film's middle in VASP (12 atoms): 80 s on 32 vCPUs (AMD EPYC)."]}